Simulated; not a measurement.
{"formula": "Zr3Se2", "space_group": "I4/mmm", "property": "plasma frequency and Fermi velocity", "method": {"name": "r²SCAN+rVV10", "program": "The DFT code and BoltzTraP2 26.3.1", "known_error": "In our tests on 28 metals, its plasma frequencies missed the measured ones by 13% in the median and were mostly too high, most of all in the magnets Fe and FeSn, at 1.7 and 2.6 times the measured."}, "notes": ["BoltzTraP2 interpolated the bands from 456 irreducible k-points. The sums over the Fermi surface are at 300 K, without spin–orbit coupling. The plasma frequency is Drude's, unscreened. All electrons are taken to have one mean free path λ, which isn't calculated. Correlations that make electrons heavier are left out."], "structure": {"cell": {"a": 3.626, "c": 16.459}, "sites": [["Zr", "2a", 0, 0, 0], ["Zr", "4e", 0, 0, 0.3865], ["Se", "4e", 0, 0, 0.1717]], "relaxed_in": "r²SCAN+rVV10", "starting_structure": "a guess, made by putting other elements into a known structure and scaling its cell"}, "values": {"plasma_frequency_eV": 3.44, "rms_fermi_velocity_1e5_m_per_s": 5.29, "resistivity_times_mean_free_path_1e-16_ohm_m2": 23.9, "lowest_plasma_frequency_eV": 0.86, "highest_plasma_frequency_eV": 4.17, "resistivity_times_mean_free_path_along_best_axis_1e-16_ohm_m2": 16.3, "resistivity_times_mean_free_path_along_worst_axis_1e-16_ohm_m2": 347}, "ground_state": {"method": "r²SCAN+rVV10", "program": "dft", "energy_above_hull_meV_per_atom": 65, "magnetic_order": "none"}, "notes_on_the_results": {"notes": ["The plasma frequency is 4.17 eV in the ab plane and 0.86 along c, with a root mean square of 3.44.", "The resistivity times λ is 16.3 × 10⁻¹⁶ Ω m² in the ab plane and 347 along c, with a harmonic mean of 23.9."]}, "run_times": {"this_property": ["r²SCAN+rVV10 single point with band energies, 2 runs (5 atoms, 512 k-points): 8 s (bands at 72 k-points) and 13 s (bands at 180 k-points) on 4 vCPUs.", "r²SCAN+rVV10 single point with band energies, 3 runs (5 atoms, 512 k-points): from 7 s to 9 s (both of those: bands at 320 k-points) on 16 vCPUs (AMD EPYC), summing to 24 s.", "BoltzTraP2, band interpolation and Boltzmann transport, 3 runs (5 atoms, 4 bands): from 3 s (72 irreducible k-points) to 5 s (456 irreducible k-points) on 4 vCPUs (AMD EPYC), summing to 11 s.", "Together these used 8.5 vCPU-minutes."]}}